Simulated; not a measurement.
{"title": "Diffusion of Rh through Ti₂AlN, as an interstitial", "series": ["Guests in Ti₂AlN, between the sites", "Rh in conducting nitrides, between the sites"], "method": "Plane-wave PAW DFT in our DFT code, in a neutral periodic cell of the ideal crystal, of fixed size, at 0 K, with no zero-point energy or spin–orbit coupling. The learned potential PET-OMat-S 1.0 proposed starting structures, and gives none of the values. r²SCAN relaxed them with quicker settings: a 2×2×2 k-mesh, a smearing of 0.2 eV, coarser grids, larger cores for a host's late metals, and plane waves that fade out around 390 eV. r²SCAN's energies are single points at those structures, on a 6×6×5 mesh (interpolated from a coarser one) with that cutoff at 510 eV and a search for lower electronic and magnetic states, and are extrapolated from a smearing of 0.1 eV to none. PBEsol, RPBE and optB86b-vdW gave single points on the coarse mesh, with spin only where r²SCAN has moments and with those structures stretched to each one's own lattice, and take r²SCAN's correction for the mesh.", "search": "The potential found 21 forms and tried 56 paths between them. r²SCAN then made 14 relaxations, screened the saddles that could matter by single points, and made 10 climbing-image elastic bands, from bent starts. No saddle's vibrations were calculated. The search lets the guest push out a host atom that stays near, but adds no other defect to the ideal crystal. This is diffusion through the perfect lattice, while in a real film grain boundaries are often much faster.", "definitions": "The migration barrier is the highest saddle of the lowest path found on which the guest can travel without end, over the defect's lowest form. The highest saddle over the guest's own element is the solution energy plus the barrier. The guest comes from face-centred cubic Rh. A relaxation volume is by how much the defect would swell the crystal at a fixed shape (which the bulk modulus also assumes), and directions are on the conventional cell's three axes.", "known_errors": "Interstitials' barriers in compounds haven't been checked against measurements. In tests, a final mesh 1.6 times as dense moved 9 barriers by 0.01 eV on average (0.4% of their size, and 0.03 eV at most), and 21 vacancies' formation energies by 0.03 eV on average (1.4% of their size, and 0.13 eV at most). Cells of twice the size moved 14 barriers by 0.09 eV on average (3.0% of their size, and 0.39 eV at most), and 12 vacancies' formation energies by 0.07 eV on average (2.3% of their size, and 0.29 eV at most). VASP in our DFT code's place moved 7 barriers by 0.01 eV on average (0.3% of their size, and 0.02 eV at most), and 4 vacancies' formation energies by 0.01 eV on average (0.3% of their size, and 0.02 eV at most). The search can miss a lower path or form. Of 53 routes that a test searched again, twice as hard and with other potentials, 4 ended with a saddle or a resting form over 0.1 eV lower, and 2 with one that much higher, by up to 23% of the barrier. ", "host": {"name": "Ti₂AlN", "structure": "layered MAX phase", "space_group": "P6_3/mmc (194)", "r²SCAN lattice constants, Å": [2.977, 2.977, 13.621], "r²SCAN bulk modulus, GPa": 167, "supercell": "128 sites, at least 11.91 Å from their images", "formation energy, eV per atom": {"r²SCAN": -1.3, "PBEsol": -1.29, "RPBE": -1.07, "optB86b-vdW": -1.28}, "r²SCAN mean Bader charges, e": {"Ti": 1.36, "Al": -0.84, "N": -1.88}}, "values": {"migration barrier, eV": {"r²SCAN": 0.23, "PBEsol": 0.27, "RPBE": 0.26, "optB86b-vdW": 0.25}, "solution energy, eV": {"r²SCAN": 0.7, "PBEsol": 0.89, "RPBE": 0.72, "optB86b-vdW": 0.8}, "highest saddle over the guest's own element, eV": {"r²SCAN": 0.94, "PBEsol": 1.16, "RPBE": 0.98, "optB86b-vdW": 1.06}, "directions": "That barrier is for travel within the (0 0 1) plane or any equivalent.", "migration barrier in all three dimensions (an upper bound), eV": {"r²SCAN": 8.39, "PBEsol": 8.25, "RPBE": 7.82, "optB86b-vdW": 8.11}, "agreement": "r²SCAN, PBEsol, RPBE and optB86b-vdW put the migration barrier from 0.23 to 0.27 eV, a spread of 17% of r²SCAN's value."}, "rates": {"about": "Each is log₁₀ of a rate in s⁻¹, as ν exp(−E/kT) with that functional's energy. ν is 2.5 THz, the frequency in a sine-shaped well of the limiting hop's r²SCAN height, length and mass. That leaves out the entropy and the number of equivalent hops, which can add two or more decades, and an error of 0.1 eV is 0.75 decades at 400 °C. Where the barrier is under a few kT, this law doesn't hold.", "one interstitial's passages over the highest saddle": {"100 °C": {"r²SCAN": 9.2, "PBEsol": 8.7, "RPBE": 8.9, "optB86b-vdW": 9.0}, "400 °C": {"r²SCAN": 10.6, "PBEsol": 10.3, "RPBE": 10.5, "optB86b-vdW": 10.5}, "800 °C": {"r²SCAN": 11.3, "PBEsol": 11.1, "RPBE": 11.2, "optB86b-vdW": 11.2}}}, "the lowest form, in r²SCAN": {"form": "The guest lies off the sites, 1.01 Å from the nearest. Empty or shared site: Al (1.0 Å from the guest). An atom of Al lies off the sites, 2.25 Å from the guest.", "guest's nearest atoms' distances, Å": {"Al": [2.25, 2.34, 2.51, 2.73], "Ti": [2.57, 2.57, 2.89, 2.89]}, "guest's moment, μB": 0.0, "relaxation volume, Å³": 12.2, "atoms around the guest (x y z from it, Å)": "Al 1.48 -1.69 0.00; Al -1.39 1.87 0.00; Al 1.87 1.67 0.00; Ti -1.21 -0.07 2.26; Ti -1.21 -0.07 -2.26; Al -2.56 -0.95 0.00; Ti 1.82 -0.10 -2.25; Ti 1.82 -0.10 2.25; Ti 0.29 2.45 -2.21; Ti 0.29 2.45 2.21"}, "the highest saddle, in r²SCAN": {"on a hop in which": "the guest moves 1.37 Å", "guest's nearest atoms' distances, Å": {"Al": [2.24, 2.47, 2.47], "Ti": [2.5, 2.5]}, "guest's moment, μB": 0.0, "relaxation volume, Å³": 13.0, "atoms around the guest (x y z from it, Å)": "Al 1.94 -1.12 0.00; Al -2.44 -0.35 0.00; Al -0.91 2.29 0.00; Ti -0.89 0.52 -2.28; Ti -0.89 0.52 2.28; Al -0.83 -2.83 0.00; Al 2.04 2.15 0.00; Ti 0.65 -2.09 -2.24; Ti 2.14 0.49 -2.24; Ti 0.66 -2.09 2.25; Ti 2.14 0.49 2.24"}, "path": {"about": "Energies here are r²SCAN's with the quicker settings, over form A, which is the lowest with the final ones. These hops can be repeated without end, and each round advances the guest by 2.98 Å along [1 1 0] on average.", "forms": {"A": {"energy, eV": 0.0, "form": "The guest lies off the sites, 1.01 Å from the nearest. Empty or shared site: Al (1.0 Å from the guest). An atom of Al lies off the sites, 2.25 Å from the guest."}, "B": {"energy, eV": 0.03, "form": "The guest lies off the sites, 1.71 Å from the nearest."}}, "hops": [{"from": "A", "to": "B", "in which": "an atom of Al moves 1.17 Å", "top, eV": 0.13}, {"from": "B", "to": "A", "in which": "an atom of Al moves 1.17 Å", "top, eV": 0.13}, {"from": "A", "to": "A", "in which": "the guest moves 1.37 Å", "top, eV": 0.24}]}, "run_times": ["r²SCAN relaxation of the perfect supercell, in our DFT code (128 atoms): 70 s on 16 vCPUs (AMD EPYC).", "r²SCAN single points at the full cutoff, on the fine mesh with a search for lower electronic states, and on the coarse mesh, in our DFT code (128 atoms): 373 s on 32 vCPUs (AMD EPYC).", "single points in PBEsol, RPBE, optB86b-vdW, in our DFT code (128 atoms): 147 s on 8 vCPUs (AMD EPYC).", "relaxations of a reference crystal or molecule in each functional, in our DFT code, 10 runs (1 to 8 atoms): 6 to 39 s each on 8 vCPUs (AMD EPYC, Intel Xeon).", "a search for forms and paths with the learned potential PET-OMat-S 1.0, which only proposes structures (129 atoms): 1,158 s on 8 vCPUs (AMD EPYC).", "a stretch of the search for the lowest path, which is many r²SCAN relaxations and elastic bands, in our DFT code (129 atoms): 484 s on one H100.", "r²SCAN single points at the full cutoff, on the fine mesh with a search for lower electronic states, and on the coarse mesh, in our DFT code, 5 runs (129 atoms): 37 to 50 s each on one H100.", "single points in PBEsol, RPBE, optB86b-vdW, in our DFT code (129 atoms): 47 s on one H100."]}